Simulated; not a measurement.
{"formula": "Na5PoO6", "space_group": "C2/m", "property": "band gap", "method": {"name": "HSE06, without phonons or spin–orbit coupling", "program": "The DFT code, with its own PAW data", "known_error": "We have no test on such magnets, and in our tests on 44 magnetic insulators of 3d metals HSE06 missed the measured gap by 0.7 eV on average."}, "notes": ["Spin–orbit coupling, which is left out, may narrow or close this gap.", "In our tests on 27 insulators with polonium, it took 0.7 eV off the gap in the median, and up to 1.5.", "HSE06 with spin–orbit coupling isn't set up here for magnets.", "The remaining notes are on the crystal's structure and ground state.", "Nearly all the compounds of Po from which the hull is built are copies of like elements' compounds, so a missing competing phase is likelier than usual.", "Without a U, r²SCAN can turn an insulating oxide or halide with moments into a metal.", "r²SCAN can give a metal moments that are too large, or that the real one lacks, and can choose the wrong order."], "caution": "The crystal's structure or ground state is in some doubt; see the notes after the results.", "values": {"band_gap_eV": 0.29, "gap_type": null, "least_direct_gap_eV": null, "band_gap_with_spin_orbit_eV": null, "sizes_of_the_largest_moments_within_atomic_spheres_μB": {"O": 0.55}}, "structure": {"cell": {"a": 5.805, "b": 10.004, "c": 5.721, "beta": 111.06}, "sites": [["Na", "2a", 0, 0, 0], ["Na", "4g", 0, 0.3213, 0], ["Na", "4h", 0, 0.1694, 0.5], ["Po", "2d", 0, 0.5, 0.5], ["O", "4i", 0.2836, 0, 0.7177], ["O", "8j", 0.2197, 0.3548, 0.7259]], "relaxed_in": "r²SCAN", "starting_structure": "a guess, made by putting other elements into another crystal's structure, with its cell estimated from like compounds, by learned potentials and a fit to DFT's volumes"}, "ground_state": {"method": "r²SCAN", "program": "dft", "energy_above_hull_meV_per_atom": 55, "band_gap_eV": 0.0, "band_gap_with_spin_orbit_eV": 0.0, "magnetic_order": "ferromagnetic", "kind_of_order_is_decided_in_this_method": false}, "notes_on_the_results": {"notes": ["By itself the majority spin has a gap of 3.06 eV, and the minority spin one of 0.29.", "The band edges were sought over the whole zone, but the least direct gap wasn't.", "HSE06's state is the lowest that the DFT code found in a search among other orbitals, spin states and valences, in the ground state's cell and magnetic order.", "It lies 0.3 meV per atom below the state that HSE06 reaches without a search, which over the whole zone has no gap, or one under 0.05 eV.", "So the result hangs on a very small difference in energy.", "Atoms of O whose moments are alike in size in r²SCAN, at about 0.28 μB, have from 0.23 to 0.55 μB in it.", "Its electrons have less symmetry than the structure, which wasn't relaxed in that state.", "A distortion would probably widen the gap.", "The search can miss a lower state, and doesn't try orders of the charges or orbitals that need a larger cell.", "The gap is from a k-mesh of 125 points, and is 3% wider on one of 343.", "The remaining notes are on the crystal's structure and ground state.", "The magnetic order is undecided, since the lowest states are too close to rank with confidence.", "The ground state's Fermi level lies about 0.2 eV below a gap of about 1.7 eV, with 1 hole between them for every 12 atoms."]}, "run_times": {"this_property": ["HSE06 single point (12 atoms, 5×5×5 k-mesh, spin-polarised): 1.8 min on 16 vCPUs (Intel Xeon).", "HSE06 search for a lower state of the electrons (12 atoms, 5×5×5 k-mesh, spin-polarised): 14 min on 16 vCPUs (Intel Xeon).", "HSE06 single point with a search for the band edges (12 atoms, 5×5×5 k-mesh, spin-polarised): 2.1 min on 16 vCPUs (Intel Xeon).", "HSE06 single point with a search for the band edges, on a denser k-mesh (12 atoms, 7×7×7 k-mesh, spin-polarised): 6.3 min on 16 vCPUs (Intel Xeon).", "HSE06 single point, repeated for the band edges of the state without a search (12 atoms, 5×5×5 k-mesh, spin-polarised): 64 s on 16 vCPUs (Intel Xeon).", "HSE06 single point for the band edges of the state without a search (12 atoms, 5×5×5 k-mesh, spin-polarised): 42 s on 16 vCPUs (Intel Xeon).", "Together these used 6.9 vCPU-hours."]}}